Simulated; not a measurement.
{"formula": "Sr3Si8P14", "space_group": "P2_1/c", "property": "band gap", "method": {"name": "HSE06, without phonons or spin–orbit coupling, but for the values that name the coupling", "program": "dft", "known_error": "In our tests on 150 semiconductors to which it gave 1 to 4 eV, HSE06 missed the measured gap by 0.3 eV on average, and was up to about 1 eV too narrow in ionic ones."}, "notes": ["HSE06's band edges were sought on its k-mesh, at points where the ground state's bands lie at or near their edges, and where its own levels pointed to a narrower gap. So a place that symmetry doesn't fix is usually taken from those bands, and is only rough.", "Coordinates of k are in the reciprocal axes of the conventional cell."], "values": {"band_gap_eV": 1.57, "gap_type": "indirect", "valence_top_at": "Γ", "conduction_bottom_at": "near k = (0.1, 0, −0.43)", "least_direct_gap_eV": 1.95, "least_direct_gap_at": "near k = (0.05, 0, −0.38)", "band_gap_with_spin_orbit_eV": 1.56}, "structure": {"cell": {"a": 12.402, "b": 13.74, "c": 6.352, "beta": 90.67}, "sites": [["Sr", "2a", 0, 0, 0], ["Sr", "4e", 0.3298, 0.157, 0.8222], ["Si", "4e", 0.0777, 0.1862, 0.4632], ["Si", "4e", 0.1144, 0.6861, 0.0368], ["Si", "4e", 0.3497, 0.6892, 0.3793], ["Si", "4e", 0.3492, 0.5485, 0.8837], ["P", "4e", 0.1386, 0.0528, 0.6272], ["P", "4e", 0.1412, 0.1843, 0.1359], ["P", "4e", 0.1675, 0.5489, 0.8717], ["P", "4e", 0.1698, 0.6758, 0.3782], ["P", "4e", 0.4104, 0.1007, 0.2972], ["P", "4e", 0.4176, 0.5573, 0.2196], ["P", "4e", 0.4206, 0.6799, 0.7116]], "relaxed_in": "r²SCAN", "starting_structure": "a guess, made by putting other elements into another crystal's structure, and relaxing or resizing it with learned potentials"}, "ground_state": {"method": "r²SCAN", "program": "dft", "energy_above_hull_meV_per_atom": 0, "band_gap_eV": 1.17, "magnetic_order": "none"}, "notes_on_the_results": {"notes": ["The gap with spin–orbit coupling is HSE06's, less the 0.01 eV that the coupling takes from the gap in r²SCAN on this structure."]}, "run_times": {"this_property": ["HSE06 single point with band energies (50 atoms, 6 k-points, bands at 8 k-points): 32 s on 32 vCPUs (AMD EPYC).", "r²SCAN+SOC single point with band energies (50 atoms, 8 k-points, with a search for the band edges over many further k-points): 49 s on 16 vCPUs (AMD EPYC).", "Together these used 30 vCPU-minutes.", "Of these, the runs added for a study of the band edges with spin–orbit coupling (methods run: r²SCAN+SOC) used 13 vCPU-minutes.", "A calculation may also rest on runs that weren't added for it."]}}